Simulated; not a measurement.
{"series": "XPS lines: the dangling bonds of one stack, in a stack of Al₂O₃ on As-terminated GaAs(001)", "what_changes": "its site. The atom with the hole differs too, as each member says", "about": "These values are gathered from the members' own records, and the series may have further members that aren't given here. A pair of members is compared in the methods that have both. The methods disagree on it if two put it in opposite orders, each by more than any stated margin, and it's otherwise too close to tell if one is within that margin. Signs are counted likewise. A percentage is null where the mean size is within the margin. Agreement between methods doesn't show that they're right.", "quantities": [{"quantity": "the change that the defect makes in an atom's As 3d binding energy, in eV, with the defect in charge −1", "methods_and_checks": ["XPS binding energies by ΔSCF in VASP 6.6.1, with plane waves to 420 eV and PAW potentials, in the screened hybrid HSE06, the meta-GGA r²SCAN and the GGA PBEsol, each self-consistent. A binding energy is the total energy with one core electron taken from one atom, less the ground state's, with the atoms held. The valence electrons relax about the hole. The hole is spherical and has no spin, and the other core electrons are frozen, so there are no multiplets, spin–orbit splittings, satellites or widths. The structures were relaxed beforehand in our DFT code's HSE06. The runs have the one k-point (¼, ¼, ¼). The electron leaves the cell, and the hole's periodic images are removed by this study's own solution of Komsa and Pasquarello's model, with the layers' calculated optical permittivities. That leaves a lone hole at its nearest interface, with the thick layer on each side going on for ever, and with any layer of under 8.5 Å between them as it is. No layer has free carriers. The defect has the lowest form that a search found near its site, from starts that were built by rule or proposed by learned potentials. It's named as it was built, and its bonds show what it became. Only a few of the added and near atoms have a hole. Most near ones were picked for a bond to an added atom or for the largest change of their potential in our DFT code, so they aren't typical. Each charge has the spin that a search for lower electronic states found in our DFT code, and keeps it with the hole. Of the charges that stayed at the defect, those given are up to three that HSE06 has lowest as the Fermi level crosses the gap of GaAs, with the one at its top, and the neutral one of a bare O vacancy. None under −4 was tried, and those over +4 only for some impurities and added protons. The defect's own images are removed by that model too, with static permittivities, and its cell is lined up with the clean stack at the far atoms. Each binding energy is calculated as a difference from the same line in a gas. A shift uses no measured value. The valence edge of GaAs is its bulk's, at the layer's middle in the clean stack, in each functional's own bands, and a crystal's includes spin–orbit coupling. Its distance from this cell's last filled level is our DFT code's, with r²SCAN's for PBEsol. A measurement from the Fermi level is higher by that level's height over the edge. Against measurements, this study's HSE06 values (r²SCAN's at metals) were off on average by 0.32 eV (28.4%) in 55 shifts of atoms at interfaces or defects (with the right sign in 50 of the 51 of 0.3 eV or more), 0.33 eV (12.1%) in 16 shifts between layers (with the right sign in 16 of the 16 of 0.3 eV or more) and 0.42 eV (42% of a typical shift of 1 eV) in 38 lines counted from another element's or from a metal's Fermi level. Our marks are 25% with nine right signs in ten for each of the first two groups, and 0.5 eV for the third. By those, the first misses. Without GeO₂'s values, whose miss led us to change Ge's PAW file, the first group was 0.29 eV (26.6%) off, and the first misses. 49 more measured values have no calculated one. A measured peak's assignment to a bonding is itself often inferred, and some were measured on another shell, as Ga's and Ge's 3d. Of the shifts in the first two groups, As's 2 were 0.53 eV (54%) off. As a test of the frozen core, HSE06's shifts between gas molecules were set against all-electron ΔSCF in PySCF: As 3d was, in one shift, 0.16 eV (4%) too large. Each value is one atom's, in one small model, and atoms of one bonding differ by a few tenths of an eV in a glass. The core is frozen but for the hole."], "members": [{"member": "a dangling bond on As, backed by two Ga (built at H106), 0.5 Å into the GaAs from interface 1: As101, 0.0 Å from the defect's centre, with bonds to two Ga and one Al", "HSE06": -1.22, "r²SCAN": -1.2, "PBEsol": -1.01}, {"member": "a dangling bond on As, backed by two Ga (built at H106), 0.5 Å into the GaAs from interface 1: As104, 3.8 Å from the defect's centre, with bonds to two Ga and one Al", "HSE06": -0.32, "r²SCAN": -0.3, "PBEsol": -0.25}, {"member": "a dangling bond on As, backed by two Ga and one Al (built at H107), 0.7 Å into the GaAs from interface 2: As3, 0.0 Å from the defect's centre, with bonds to two Ga and one Al", "HSE06": -1.09, "r²SCAN": -1.08, "PBEsol": -0.92}, {"member": "a dangling bond on As, backed by two Ga and one Al (built at H107), 0.7 Å into the GaAs from interface 2: As6, 4.8 Å from the defect's centre, with bonds to two Ga and one Al", "HSE06": -0.21, "r²SCAN": -0.19, "PBEsol": -0.16}, {"member": "a dangling bond on As, backed by two Ga and one As (built at H105), 0.7 Å into the GaAs from interface 1: As99, 0.0 Å from the defect's centre, with bonds to two Ga and one As", "HSE06": -1.03, "r²SCAN": -1.04, "PBEsol": -0.87}, {"member": "a dangling bond on As, backed by two Ga and one As (built at H108), 1.2 Å into the GaAs from interface 2: As4, 2.5 Å from the defect's centre, with bonds to two Ga, one Al and one As", "HSE06": -0.59, "r²SCAN": -0.55, "PBEsol": -0.47}, {"member": "a dangling bond on As, backed by two Ga and one As (built at H108), 1.2 Å into the GaAs from interface 2: As5, 0.0 Å from the defect's centre, with bonds to two Ga and one As", "HSE06": -1.33, "r²SCAN": -1.33, "PBEsol": -1.13}], "agreement": {"margin": 0.1, "all methods": {"on_each_member's_sign": {"agree": 7, "disagree": 0}, "on_each_pair's_order": {"agree": 18, "disagree": 0, "too_close_to_tell": 3}}, "r²SCAN against HSE06": {"on_each_member's_sign": {"agree": 7, "disagree": 0}, "on_each_pair's_order": {"agree": 20, "disagree": 0, "too_close_to_tell": 1}, "mean_difference": 0.0143, "mean_absolute_difference_as_percent_of_the_mean_size": 2.1, "mean_absolute_difference_in_changes_between_members_as_percent_of_their_mean_size": 3.5}, "PBEsol against HSE06": {"on_each_member's_sign": {"agree": 7, "disagree": 0}, "on_each_pair's_order": {"agree": 18, "disagree": 0, "too_close_to_tell": 3}, "mean_difference": 0.14, "mean_absolute_difference_as_percent_of_the_mean_size": 16.9, "mean_absolute_difference_in_changes_between_members_as_percent_of_their_mean_size": 14.0}}}, {"quantity": "the change that the defect makes in an atom's As 3d binding energy, in eV, with the defect in charge +1", "methods_and_checks": ["XPS binding energies by ΔSCF in VASP 6.6.1, with plane waves to 420 eV and PAW potentials, in the screened hybrid HSE06, the meta-GGA r²SCAN and the GGA PBEsol, each self-consistent. A binding energy is the total energy with one core electron taken from one atom, less the ground state's, with the atoms held. The valence electrons relax about the hole. The hole is spherical and has no spin, and the other core electrons are frozen, so there are no multiplets, spin–orbit splittings, satellites or widths. The structures were relaxed beforehand in our DFT code's HSE06. The runs have the one k-point (¼, ¼, ¼). The electron leaves the cell, and the hole's periodic images are removed by this study's own solution of Komsa and Pasquarello's model, with the layers' calculated optical permittivities. That leaves a lone hole at its nearest interface, with the thick layer on each side going on for ever, and with any layer of under 8.5 Å between them as it is. No layer has free carriers. The defect has the lowest form that a search found near its site, from starts that were built by rule or proposed by learned potentials. It's named as it was built, and its bonds show what it became. Only a few of the added and near atoms have a hole. Most near ones were picked for a bond to an added atom or for the largest change of their potential in our DFT code, so they aren't typical. Each charge has the spin that a search for lower electronic states found in our DFT code, and keeps it with the hole. Of the charges that stayed at the defect, those given are up to three that HSE06 has lowest as the Fermi level crosses the gap of GaAs, with the one at its top, and the neutral one of a bare O vacancy. None under −4 was tried, and those over +4 only for some impurities and added protons. The defect's own images are removed by that model too, with static permittivities, and its cell is lined up with the clean stack at the far atoms. Each binding energy is calculated as a difference from the same line in a gas. A shift uses no measured value. The valence edge of GaAs is its bulk's, at the layer's middle in the clean stack, in each functional's own bands, and a crystal's includes spin–orbit coupling. Its distance from this cell's last filled level is our DFT code's, with r²SCAN's for PBEsol. A measurement from the Fermi level is higher by that level's height over the edge. Against measurements, this study's HSE06 values (r²SCAN's at metals) were off on average by 0.32 eV (28.4%) in 55 shifts of atoms at interfaces or defects (with the right sign in 50 of the 51 of 0.3 eV or more), 0.33 eV (12.1%) in 16 shifts between layers (with the right sign in 16 of the 16 of 0.3 eV or more) and 0.42 eV (42% of a typical shift of 1 eV) in 38 lines counted from another element's or from a metal's Fermi level. Our marks are 25% with nine right signs in ten for each of the first two groups, and 0.5 eV for the third. By those, the first misses. Without GeO₂'s values, whose miss led us to change Ge's PAW file, the first group was 0.29 eV (26.6%) off, and the first misses. 49 more measured values have no calculated one. A measured peak's assignment to a bonding is itself often inferred, and some were measured on another shell, as Ga's and Ge's 3d. Of the shifts in the first two groups, As's 2 were 0.53 eV (54%) off. As a test of the frozen core, HSE06's shifts between gas molecules were set against all-electron ΔSCF in PySCF: As 3d was, in one shift, 0.16 eV (4%) too large. Each value is one atom's, in one small model, and atoms of one bonding differ by a few tenths of an eV in a glass. The core is frozen but for the hole."], "members": [{"member": "a dangling bond on As, backed by two Ga (built at H106), 0.8 Å into the GaAs from interface 1: As101, 0.0 Å from the defect's centre, with bonds to two Ga and one As", "HSE06": 0.32, "r²SCAN": 0.26, "PBEsol": 0.24}, {"member": "a dangling bond on As, backed by two Ga (built at H106), 0.8 Å into the GaAs from interface 1: As104, 2.5 Å from the defect's centre, with bonds to two Ga, one Al and one As", "HSE06": 1.47, "r²SCAN": 1.41, "PBEsol": 1.24}, {"member": "a dangling bond on As, backed by two Ga and one Al (built at H107), 1.0 Å into the GaAs from interface 2: As3, 0.0 Å from the defect's centre, with bonds to two Ga, one Al and one As", "HSE06": 0.47, "r²SCAN": 0.41, "PBEsol": 0.4}, {"member": "a dangling bond on As, backed by two Ga and one Al (built at H107), 1.0 Å into the GaAs from interface 2: As6, 2.5 Å from the defect's centre, with bonds to two Ga, one Al and one As", "HSE06": 1.32, "r²SCAN": 1.27, "PBEsol": 1.12}], "agreement": {"margin": 0.1, "all methods": {"on_each_member's_sign": {"agree": 4, "disagree": 0}, "on_each_pair's_order": {"agree": 6, "disagree": 0}}, "r²SCAN against HSE06": {"on_each_member's_sign": {"agree": 4, "disagree": 0}, "on_each_pair's_order": {"agree": 6, "disagree": 0}, "mean_difference": -0.0575, "mean_absolute_difference_as_percent_of_the_mean_size": 6.4, "mean_absolute_difference_in_changes_between_members_as_percent_of_their_mean_size": 0.7}, "PBEsol against HSE06": {"on_each_member's_sign": {"agree": 4, "disagree": 0}, "on_each_pair's_order": {"agree": 6, "disagree": 0}, "mean_difference": -0.145, "mean_absolute_difference_as_percent_of_the_mean_size": 16.2, "mean_absolute_difference_in_changes_between_members_as_percent_of_their_mean_size": 14.0}}}]}